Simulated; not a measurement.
{"formula": "LaAgGa5", "space_group": "P4/mmm", "property": "plasma frequency and Fermi velocity", "method": {"name": "r²SCAN", "program": "The DFT code and BoltzTraP2 26.3.1", "known_error": "In our tests on 28 metals, its plasma frequencies missed the measured ones by 13% in the median and were mostly too high, most of all in the magnets Fe and FeSn, at 1.7 and 2.6 times the measured."}, "notes": ["BoltzTraP2 interpolated the bands from 2200 irreducible k-points. The sums over the Fermi surface are at 300 K, without spin–orbit coupling. The plasma frequency is Drude's, unscreened. All electrons are taken to have one mean free path λ, which isn't calculated. Correlations that make electrons heavier are left out."], "values": {"plasma_frequency_eV": 5.67, "rms_fermi_velocity_1e5_m_per_s": 7.95, "resistivity_times_mean_free_path_1e-16_ohm_m2": 13.1, "lowest_plasma_frequency_eV": 4.62, "highest_plasma_frequency_eV": 6.12, "resistivity_times_mean_free_path_along_best_axis_1e-16_ohm_m2": 11.5, "resistivity_times_mean_free_path_along_worst_axis_1e-16_ohm_m2": 17.8}, "structure": {"cell": {"a": 4.543, "c": 7.038}, "sites": [["La", "1a", 0, 0, 0], ["Ag", "1b", 0, 0, 0.5], ["Ga", "1c", 0.5, 0.5, 0], ["Ga", "4i", 0, 0.5, 0.3002]], "relaxed_in": "r²SCAN", "starting_structure": "a guess, made by putting other elements into a known structure and scaling its cell"}, "ground_state": {"method": "r²SCAN", "program": "dft", "energy_above_hull_meV_per_atom": 167, "magnetic_order": "none"}, "notes_on_the_results": {"notes": ["The plasma frequency is 6.12 eV in the ab plane and 4.62 along c, with a root mean square of 5.67. On their own k-mesh, these sums have 0.40 states per eV and atom at the Fermi level.", "The resistivity times λ is 11.5 × 10⁻¹⁶ Ω m² in the ab plane and 17.8 along c, with a harmonic mean of 13.1."]}, "run_times": {"this_property": ["r²SCAN single point with band energies, 2 runs (7 atoms, 294 k-points): 13 s (bands at 144 k-points) and 14 s (bands at 63 k-points) on 4 vCPUs (AMD EPYC).", "r²SCAN single point with band energies, 7 runs (7 atoms, 294 k-points): from 8 s (bands at 330 k-points) to 26 s (bands at 2,200 k-points) on 16 vCPUs (AMD EPYC), summing to 89 s.", "BoltzTraP2, band interpolation and Boltzmann transport, 5 runs (7 atoms, 4 bands): from 8 s (63 irreducible k-points) to 40 s (2,200 irreducible k-points) on 4 vCPUs (AMD EPYC), summing to 76 s.", "Together these used 31 vCPU-minutes."]}}